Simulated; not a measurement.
{"series": "Diffusion of W in place of Co, with one Co vacancy, along grain boundaries of CoAl (CsCl type)", "what_changes": "the boundary", "about": "These values are gathered from the members' own records, and the series may have further members that aren't given here. A pair of members is compared in the methods that have both. The methods disagree on it if two put it in opposite orders, each by more than any stated margin, and it's otherwise too close to tell if one is within that margin. Signs are counted likewise. A percentage is null where the mean size is within the margin. Agreement between methods doesn't show that they're right.", "quantities": [{"quantity": "migration barrier in the easiest direction, in eV", "methods_and_checks": ["Each migration barrier counts from the lowest state in its own cell, so a boundary that binds the mover can have a higher one than the crystal and still carry more. A migration barrier leaves out the cost of forming the defect. Antisites weren't sought beside a guest, while one of the host's own defects stands for any small group that was found with that atom less or more. Too few measurements could be compared to pass or fail our migration barriers in conducting compounds. The mean error of r²SCAN was 1.56 eV for 3 loosely measured activation energies of guests in films of TiN (205% of their size, with all of ours too high). Such measurements disagree widely, and a film may have open gaps between its grains."], "members": [{"member": "Σ3 (112)[1-10] symmetric tilt boundary"}, {"member": "Σ5 (310)[001] symmetric tilt boundary"}]}, {"quantity": "segregation energy of the lowest state, in eV (negative where it's bound)", "methods_and_checks": ["Each migration barrier counts from the lowest state in its own cell, so a boundary that binds the mover can have a higher one than the crystal and still carry more. A migration barrier leaves out the cost of forming the defect. Antisites weren't sought beside a guest, while one of the host's own defects stands for any small group that was found with that atom less or more. Too few measurements could be compared to pass or fail our migration barriers in conducting compounds. The mean error of r²SCAN was 1.56 eV for 3 loosely measured activation energies of guests in films of TiN (205% of their size, with all of ours too high). Such measurements disagree widely, and a film may have open gaps between its grains."], "members": [{"member": "Σ3 (112)[1-10] symmetric tilt boundary"}, {"member": "Σ5 (310)[001] symmetric tilt boundary"}]}, {"quantity": "migration barrier in the easiest direction less the perfect crystal's, in eV", "methods_and_checks": ["Each migration barrier counts from the lowest state in its own cell, so a boundary that binds the mover can have a higher one than the crystal and still carry more. A migration barrier leaves out the cost of forming the defect. Antisites weren't sought beside a guest, while one of the host's own defects stands for any small group that was found with that atom less or more. Too few measurements could be compared to pass or fail our migration barriers in conducting compounds. The mean error of r²SCAN was 1.56 eV for 3 loosely measured activation energies of guests in films of TiN (205% of their size, with all of ours too high). Such measurements disagree widely, and a film may have open gaps between its grains."], "members": [{"member": "Σ3 (112)[1-10] symmetric tilt boundary"}, {"member": "Σ5 (310)[001] symmetric tilt boundary"}]}, {"quantity": "activation energy of that mover's dilute flux in the easiest direction less the perfect crystal's, in eV (with the segregation energy counted)", "methods_and_checks": ["Each migration barrier counts from the lowest state in its own cell, so a boundary that binds the mover can have a higher one than the crystal and still carry more. A migration barrier leaves out the cost of forming the defect. Antisites weren't sought beside a guest, while one of the host's own defects stands for any small group that was found with that atom less or more. Too few measurements could be compared to pass or fail our migration barriers in conducting compounds. The mean error of r²SCAN was 1.56 eV for 3 loosely measured activation energies of guests in films of TiN (205% of their size, with all of ours too high). Such measurements disagree widely, and a film may have open gaps between its grains."], "members": [{"member": "Σ3 (112)[1-10] symmetric tilt boundary"}, {"member": "Σ5 (310)[001] symmetric tilt boundary"}]}]}